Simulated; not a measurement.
{"formula": "Hf2Pd9Al", "space_group": "P4/mmm", "property": "plasma frequency and Fermi velocity", "method": {"name": "r²SCAN", "program": "The DFT code and BoltzTraP2 26.3.1", "known_error": "In our tests on 28 metals, its plasma frequencies missed the measured ones by 13% in the median and were mostly too high, most of all in the magnets Fe and FeSn, at 1.7 and 2.6 times the measured."}, "notes": ["BoltzTraP2 interpolated the bands from 702 irreducible k-points. The sums over the Fermi surface are at 300 K, without spin–orbit coupling. The plasma frequency is Drude's, unscreened. All electrons are taken to have one mean free path λ, which isn't calculated. Correlations that make electrons heavier are left out."], "structure": {"cell": {"a": 3.956, "c": 11.782}, "sites": [["Hf", "2g", 0, 0, 0.3269], ["Pd", "1c", 0.5, 0.5, 0], ["Pd", "2e", 0, 0.5, 0.5], ["Pd", "2h", 0.5, 0.5, 0.3309], ["Pd", "4i", 0, 0.5, 0.1618], ["Al", "1a", 0, 0, 0]], "relaxed_in": "r²SCAN", "starting_structure": "a guess, made by putting other elements into another crystal's structure, and relaxing or resizing it with learned potentials"}, "values": {"plasma_frequency_eV": 3.07, "rms_fermi_velocity_1e5_m_per_s": 5.15, "resistivity_times_mean_free_path_1e-16_ohm_m2": 30.0, "lowest_plasma_frequency_eV": 2.85, "highest_plasma_frequency_eV": 3.17, "resistivity_times_mean_free_path_along_best_axis_1e-16_ohm_m2": 27.7, "resistivity_times_mean_free_path_along_worst_axis_1e-16_ohm_m2": 36.0}, "ground_state": {"method": "r²SCAN", "program": "dft", "energy_above_hull_meV_per_atom": 1, "magnetic_order": "none"}, "notes_on_the_results": {"notes": ["The plasma frequency is 3.17 eV in the ab plane and 2.85 along c, with a root mean square of 3.07. On their own k-mesh, these sums have 0.21 states per eV and atom at the Fermi level.", "The resistivity times λ is 27.7 × 10⁻¹⁶ Ω m² in the ab plane and 36.0 along c, with a harmonic mean of 30.0."]}, "run_times": {"this_property": ["r²SCAN single point with band energies (12 atoms, 256 k-points, bands at 56 k-points): 24 s on 4 vCPUs (AMD EPYC).", "r²SCAN single point with band energies, 6 runs (12 atoms, 256 k-points): from 13 s (bands at 126 k-points) to 29 s (bands at 702 k-points) on 16 vCPUs (AMD EPYC), summing to 2.2 min.", "BoltzTraP2, band interpolation and Boltzmann transport, 4 runs (12 atoms, 9 bands): from 7 s (56 irreducible k-points) to 10 s (702 irreducible k-points) on 4 vCPUs (AMD EPYC), summing to 33 s.", "Together these used 40 vCPU-minutes."]}}